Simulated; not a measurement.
{"reaction": "WOF4 + CH3OH → W(CH3O)(OH)F4", "what": "Addition in the gas: the H–CH3O bond of CH3OH adds across W=O, with CH3O going to W.", "about": "One reaction of two uncharged molecules in the gas. The first is a precursor for atomic layer or chemical vapour deposition, a fragment of one or the product of its earlier exchanges, and the other a co-reactant, etchant, by-product or radical that it may meet. Such reactions run where doses overlap, and are only analogues of those on a surface. The reaction was listed by rule, so the same pair may react faster in another way, and its molecules may never have been made. Each is taken as a monomer, though some, such as BH3 and many of Al's, dimerise. Formulas show which atoms are joined, and no multiple bonds.", "method": {"program": "PySCF 2.15.1, in Gaussian basis sets with density fitting. Elements beyond Kr have scalar-relativistic core potentials, and lighter ones no relativity.", "search": "The learned potential OrbMol-v2 searched each molecule's shapes, conformers and spins. It sought the path from random guesses with the bonds half made, and by drawing the free molecules together, and followed each saddle down on both sides. Isomers of one complex are taken to interconvert freely.", "structures": "The lowest few forms of each molecule and the lowest path's saddles were relaxed in ωB97X-D3(BJ), in def2-TZVP with def2-SVP on C and H. So were that path's intermediates, and the reactants' complex and the deepest one where the potential binds them by over 34 kJ/mol, in one whole spin. That functional also gave the harmonic vibrations (by finite differences), the dipoles, the Mayer bond orders and the Hirshfeld charges, whose free atoms are spherical, spin-restricted Hartree–Fock ones. A structure that is marked as repeated is ωB97X-V's instead, as are its vibrations.", "energies": "Single points on those structures in def2-TZVPD, with no counterpoise correction. ωB97M-V is the main method, and each molecule has the spin that is lowest in it. Open shells are unrestricted, and so is a singlet saddle, pair's complex or molecule with a partly filled d shell, where ωB97X-D3(BJ) finds that lower. Those states were tested for stability only in that functional, from which the others start. The d⁰ molecules of Cr, Ru and Os were tested too, unless a doubt says otherwise, but are taken as open shells only where all four functionals prefer that by 8 kJ/mol or more, since exact exchange favours it. Other singlet molecules are restricted and untested. r²SCAN has no exact exchange, and usually puts barriers too low. Spin–orbit coupling is left out, but for the levels of free O, OH and halogen atoms, which are from separate first-order PBE0 runs in our DFT code.", "CCSD(T)": "On restricted Hartree–Fock orbitals with a frozen core, in def2-TZVPP, plus MP2's change on going to def2-QZVPP. It isn't extrapolated to a complete basis. Transition metals' outer s and p shells, and the d shells of Ga to Br and In to I, are correlated in these valence bases with no counterpoise correction, which overbinds their saddles and complexes (by up to 26 kJ/mol, or 39%, in a few tests in MP2).", "thermal_terms": "Ideal gases at 1 bar, of rigid rotors with unscaled harmonic vibrations, each in one conformer. The entropy of modes under about 100 cm⁻¹ is damped by Grimme's formula. All the methods share these terms.", "rates": "Transition-state theory from the free reactants over each saddle, with Eckart's tunnelling. That is in series with their meeting, as hard spheres 5 Å across, and with the products' parting, by detailed balance with such a meeting (or for a single product, with its falling apart at kT/h). They're forward rates, in the limit of high pressure, with any complex in a steady state. An error of 10 kJ/mol changes one eightfold at 300 °C. The shared entropies' error can be tenfold too, and isn't in the spread."}, "known_errors": ["Against measurements on small molecules, ωB97M-V missed three of our five marks. Its reaction enthalpies are off by 7 kJ/mol on average (8%) in 27 cases with no transition metal, which passed, and by 20 (24%) in 14 with one, which missed. Its 16 rates of abstraction are off threefold on average, which passed. Its 12 other rates are off twentyfold, and their changes between like cases by 106%, which missed. The worst are its only two of transition metals: Ti(NMe2)4 with NH3 is ten million times too slow, for no known reason, and Fe(CO)4 with H2, which changes spin, 20,000 times too fast. Its 20 activation energies are off by 7 kJ/mol (42%), which missed. In that order CCSD(T), which lacks that Ti case, is off by 6%, 16%, elevenfold, eightfold and 21%. Four more cases have no calculated rate. Nearly all the rates are of silanes and germanes, and none is of Mo, W, Ru, Rh or Ir, nor of an exchange between centres, a silylation, an addition to an oxo or a transfer of O.", "In 47 random cases with a rate, most of them small, a separate search from other random starts gave one over ten times higher in 1 (2%), by 300,000 times, and over ten times lower in 2.", "DFT refines only the potential's lowest saddle for a stage, unless that fails. "], "molecules": {"WOF4": {"spin": "singlet", "charges_e": ["W +1.01"], "dipole_D": 0.39, "symmetry_number": 4}, "CH3OH": {"spin": "singlet", "reacting_bonds": ["H–O 0.96 Å, order 0.98"], "dipole_D": 1.78, "symmetry_number": 1}, "W(CH3O)(OH)F4": {"spin": "singlet", "reacting_bonds": ["W–O 1.81 Å, order 1.31", "H–O 0.97 Å, order 0.93"], "charges_e": ["W +0.91"], "dipole_D": 4.68, "symmetry_number": 1}}, "the_parted_bond_in_the_product": "H–O 3.46 Å, order 0.00", "reaction_enthalpy_at_298_K_kJ_mol": {"ωB97M-V": -53.0, "PW6B95-D3(BJ)": -56.7, "PBE0-D3(BJ)": -55.7, "r²SCAN-D4": -67.5, "CCSD(T)": -38.5, "range": "29.0 kJ/mol, 53% of their mean size", "signs": "agree"}, "of_which_zero_point_kJ_mol": 4.2, "reaction_entropy_at_298_K_J_mol_K": -152.6, "ωB97M-V_reaction_free_energy_at_1_bar_kJ_mol": {"100 °C": 4.5, "200 °C": 20.3, "300 °C": 35.8, "400 °C": 51.2}, "paths": [{"whole_spin": "singlet", "tries": 192, "path": "The lowest found. A lower one may exist.", "stages": [{"repeated": "So it was repeated in ωB97X-V, which gave any structure and vibrations here. ", "saddle_between": "the reactants' complex and the product, by descents in DFT", "imaginary_mode_cm-1": "1441i", "enthalpy_over_the_free_reactants_at_298_K_kJ_mol": {"ωB97M-V": 46.6, "PW6B95-D3(BJ)": 44.2, "PBE0-D3(BJ)": 39.5, "r²SCAN-D4": 25.8, "CCSD(T)": 54.1, "range": "28.3 kJ/mol, 67% of their mean size", "signs": "agree"}, "of_which_zero_point_kJ_mol": -5.1, "entropy_at_298_K_J_mol_K": -158.2, "parting": ["H–O 1.25 Å, order 0.40"], "forming": ["W–O 2.04 Å, order 0.73", "H–O 1.20 Å, order 0.49"], "charge_on_the_first_reactants_atoms_e": -0.12, "structure_Å": "W 0.00 0.00 0.00; F -0.24 1.13 -1.47; F -1.61 -0.74 0.49; F 0.08 -1.37 -1.25; F -0.49 1.47 1.01; O 1.11 -0.72 1.18; C 2.65 1.07 -1.48; H 2.80 0.28 -2.23; H 3.63 1.44 -1.13; H 2.09 1.90 -1.94; O 1.93 0.57 -0.37; H 2.03 -0.21 0.60"}], "lowest_complexes_found": [{"what": "the reactants' complex", "enthalpy_over_the_free_reactants_at_298_K_kJ_mol": {"signs": "agree"}, "entropy_at_298_K_J_mol_K": -150.7, "parting": ["H–O 0.97 Å, order 0.93"], "forming": ["W–O 2.18 Å, order 0.44", "H–O 3.43 Å, order 0.00"], "charge_on_the_first_reactants_atoms_e": -0.29}]}], "rates": {"°C": [100, 200, 300, 400], "log10_rate_constant_cm3_per_molecule_and_s": {"ωB97M-V": [-20.6, -19.4, -18.5, -17.8], "PW6B95-D3(BJ)": [-20.3, -19.1, -18.3, -17.6], "PBE0-D3(BJ)": [-19.6, -18.6, -17.8, -17.3], "r²SCAN-D4": [-17.8, -17.1, -16.6, -16.2], "CCSD(T)": [-21.6, -20.2, -19.2, -18.4], "range": [3.8, 3.1, 2.6, 2.2]}, "ωB97M-V_log10_chance_per_collision": [-11.2, -10.0, -9.2, -8.6], "ωB97M-V_limited_at_300_°C_by": "a saddle", "ωB97M-V_tunnelling_factor_at_the_highest_saddle": [4.7, 2.5, 1.8, 1.5]}, "doubts": ["A single product has to lose its energy in collisions, so at a reactor's low pressure the rate can be far lower, or the product may fall apart in another way."], "run_times": ["search over shapes, conformers and spins, with the learned potential OrbMol-v2, 3 runs (6 to 12 atoms): 12 to 66 s each on 4 vCPUs (AMD EPYC, Intel Xeon).", "ωB97X-D3(BJ) relaxations and vibrations, and single points in four functionals, in PySCF, 2 runs (6 to 12 atoms): 185 to 1,690 s each on 8 vCPUs (AMD EPYC).", "ωB97X-D3(BJ) relaxations and vibrations, and single points in four functionals, in PySCF (6 atoms): 31 s on 4 vCPUs (AMD EPYC).", "search for a reaction's path, with the learned potential OrbMol-v2, 2 runs (12 atoms): 204 to 302 s each on 16 vCPUs (AMD EPYC, Intel Xeon).", "ωB97X-D3(BJ) saddle search and vibrations, and single points in four functionals, in PySCF (12 atoms): 2,462 s on 8 vCPUs (AMD EPYC).", "ωB97X-V saddle search and vibrations, and single points in four functionals, in PySCF (12 atoms): 1,520 s on 32 vCPUs (Intel Xeon).", "ωB97X-D3(BJ) relaxation of a complex, its vibrations, and single points in four functionals, in PySCF (12 atoms): 1,002 s on 8 vCPUs (AMD EPYC).", "CCSD(T) in a triple-zeta basis, and MP2 in that and a quadruple-zeta one, in PySCF, 2 runs (12 atoms): 1,779 to 2,625 s each on 16 vCPUs (AMD EPYC).", "CCSD(T) in a triple-zeta basis, and MP2 in that and a quadruple-zeta one, in PySCF (6 atoms): 486 s on 8 vCPUs (AMD EPYC).", "CCSD(T) in a triple-zeta basis, and MP2 in that and a quadruple-zeta one, in PySCF (6 atoms): 21 s on 4 vCPUs (AMD EPYC)."]}